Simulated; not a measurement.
{"formula": "TiNbTe4", "space_group": "C2/m", "property": "orbital make-up of the electronic states", "method": {"name": "r²SCAN+rVV10, with Löwdin's projections of the states", "program": "our DFT code", "known_error": "In our tests on 61 crystals, our DFT code and VASP agreed within 0.05 eV on a centre and 1 point on a share nine times in ten, but another choice of orbitals often changes a share by 10 to 60% of itself, and typically moves a centre by 0.1 eV, or by 0.3 for an early metal's d and 0.7 for a metal's p."}, "notes": ["Our DFT code projects the states on free atoms' orbitals, made orthogonal by Löwdin's method, and our own script averages over energy, so counts and shares are approximate.", "A shell's centre is the mean energy of the middle 80% of its filled states, over all its element's atoms, and its marks are the means around their 10% and 90% points. Its count includes its share of the bonds, so a formally empty shell has one too.", "Energies are from the Fermi level, and states are counted down to −17 eV. A shell may have gaps between its marks, so its centre is a mean and needn't be a level. Weight in a distant band can pull a mark far out, and the centre too.", "Densities of states are of both spins, and are converged to about 5%, except beside narrow peaks and in dips. Those at the Fermi level are averaged over about 0.1 eV, so beside a steep edge they take in its tail.", "The rest of the states lies in shells that aren't named, such as most elements' outer s, or in no orbital, as between the atoms. Most metals' empty p shells aren't projected on, so their neighbours' counts and shares take in part of that weight.", "These states are calculated without spin–orbit coupling, which would split Te 5p."], "structure": {"cell": {"a": 15.003, "b": 3.735, "c": 6.47, "beta": 115.59}, "sites": [["Ti", "2a", 0, 0, 0], ["Nb", "2d", 0, 0.5, 0.5], ["Te", "4i", 0.1307, 0, 0.8018], ["Te", "4i", 0.3707, 0, 0.7078]], "relaxed_in": "r²SCAN+rVV10", "starting_structure": "a guess, made by putting other elements into a structure that a learned potential had relaxed, and scaling its cell"}, "values": {"filled_shells": {"Ti 3d": {"electrons_per_atom": 2.9, "centre_eV": -2.31, "lower_mark_eV": -5.8, "upper_mark_eV": -0.4}, "Nb 4d": {"electrons_per_atom": 4.3, "centre_eV": -2.75, "lower_mark_eV": null, "upper_mark_eV": -0.4}, "Te 5s": {"electrons_per_atom": 1.8, "centre_eV": -11.41, "lower_mark_eV": -12.3, "upper_mark_eV": -8.1}, "Te 5p": {"electrons_per_atom": 4.3, "centre_eV": -3.06, "lower_mark_eV": -4.9, "upper_mark_eV": -1.3}}, "states_at_the_fermi_level_per_eV_per_atom": 0.57, "mean_states_per_eV_per_atom_in_ranges_from_the_fermi_level": {"−1.5 to 0 eV": 0.46, "−0.3 to 0 eV": 0.48, "0 to 0.3 eV": 0.72, "0 to 1.5 eV": 0.93}, "shares_at_the_fermi_level_percent": {"Nb 4d": 40, "Ti 3d": 32, "Te 5p": 24, "Te 5s": 1, "the rest": 3}, "states_at_the_fermi_level_per_eV_per_atom_of_its_element": {"Ti 3d": 1.11, "Nb 4d": 1.36, "Te 5s": 0.01, "Te 5p": 0.21}}, "ground_state": {"method": "r²SCAN+rVV10", "program": "our DFT code", "energy_above_hull_meV_per_atom": 27, "magnetic_order": "none"}, "notes_on_the_results": {"notes": ["Part of Nb 4d lies far down, among the s bands, which pull its lower mark down to −7.0 eV, so that isn't given as a value.", "Within 1.5 eV of the Fermi level the density of states, per eV and atom and averaged over about 0.1 eV, is highest (2.26) at +1.30 eV. Within 1.5 eV of the Fermi level it is lowest (0.29) at +0.70 eV."]}, "run_times": {"this_property": ["Our DFT code, r²SCAN+rVV10 single point with density of states (6 atoms, 600 k-points, 3,564-point k-mesh for the density of states): 40 s on 16 vCPUs (AMD EPYC)."]}}